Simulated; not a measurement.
{"material": "F-43m CdS(110) on P6₃/mmc MoSe₂(0001)", "family": "junctions of semiconductors and insulators", "design": {"substrate": "MoSe2", "film": "CdS F-43m", "fit": 1}, "method": "One abrupt interface between two stoichiometric slabs in vacuum, at 0 K, with the film strained to the substrate. Indices are on the axes of each space group's standard setting. Each crystal was relaxed beforehand in r²SCAN+rVV10 in VASP. The learned potential PET-MAD ranked its faces and endings, and with D3 chose the arrangement, and but for magnetic metals and some other magnets set the film's thinning and inner displacements and each slab's far face, which DFT holds as they are. r²SCAN+rVV10 in our DFT code (PAW, 480 eV, dipole correction) relaxed up to 6 Å on each side of the interface, and the same atoms of each slab alone, for up to three pairs of endings. The values are those of the pair with the highest work of separation less the cost of its two cuts, which is the potential's less what the bare slabs gain in DFT. Band edges are those of the unstrained bulk crystals in HSE06, plus any spin–orbit shift from r²SCAN in VASP, lined up by the atoms' potentials in each slab's middle, and followed to the interface along any field there.", "check_against_measurements": {"summary": "The valence offsets were compared with published measurements on 103 pairs, whatever face was measured, and the conduction offsets on 40, many of them derived from measured gaps. They were 0.91 and 0.93 eV off (root mean square). Half of the valence offsets were within 0.38 eV, but 19 missed by over 1 eV, and the worst by 3.9 eV. Sorted afterwards, those with a face that is said to be made neutral by a partly filled plane, or with a warning of a field, did no better than predicting no change, and those with a gap of over 6 eV were about 1.2 eV off. The work and the dipole are unchecked. About a fifth of the library was added after this comparison: most of its magnets, ordered alloys and semimetals, every crystal of over 24 atoms, and those with Pr, Nd or a noble gas.", "properties": {"valence offset": {"bar": "missed, with a mean error in a change of 0.92 eV, against a bar of 0.35 and 1.76 for predicting no change", "least_change_taken_as_resolved": "0.95 eV"}, "conduction offset": {"bar": "missed, with a mean error in a change of 0.70 eV, against a bar of 0.35 and 1.42 for predicting no change", "least_change_taken_as_resolved": "0.95 eV"}}}, "known_limit": "Our DFT code often warns that a k-mesh, which is shifted off Γ, lacks the crystal's symmetry. For 107 bulk crystals with that warning, the HSE06 gaps were within 0.1 eV of VASP's. Its effect on the slabs is untested.", "warnings": ["Nothing tests how far the two crystals would react in time, or whether this interface could be grown. Other faces, endings or oxygen contents can give very different values."], "substrate": {"formula": "MoSe2", "space_group": "P6_3/mmc", "lattice_lengths_A": [3.31, 3.31, 13.126], "face": "(0001)", "cells_in_the_ending": 1, "outer_planes_before_relaxing": "Se, Mo at 1.7 Å", "on_the_relaxed_bare_face": "each element's outermost atom lies at a depth of 0.0 Å for Se and 1.7 Å for Mo", "hse06_gap_eV": 1.4, "r2scan_rvv10_gap_without_spin_orbit_coupling_eV": 1.0, "spin_orbit_coupling_included": true, "bare_ionisation_energy_eV": 5.4, "bare_electron_affinity_eV": 4.0}, "film": {"formula": "CdS", "space_group": "F-43m", "lattice_lengths_A": [5.862, 5.862, 5.862], "face": "(110)", "cells_in_the_ending": 1, "outer_planes_before_relaxing": "CdS, CdS at 2.1 Å", "on_the_relaxed_bare_face": "each element's outermost atom lies at a depth of 0.0 Å for S and 0.6 Å for Cd", "note": "The lattice lengths are the unstrained crystal's, and the bare levels the strained film's.", "hse06_gap_eV": 2.11, "r2scan_rvv10_gap_without_spin_orbit_coupling_eV": 1.5, "spin_orbit_coupling_included": true, "bare_ionisation_energy_eV": 6.67, "bare_electron_affinity_eV": 4.56}, "fit": "4 cells of CdS(110) on 10 of MoSe₂(0001), with [001] along [1-100], in 94.9 Å² and 208 atoms; the film is strained by −0.2% and −2.2% in the plane and +1.5% along its normal", "values": {"valence_offset_eV": -1.05, "conduction_offset_eV": -0.34, "work_of_separation_J_per_m2": 0.27, "shortest_distance_across_A": 3.37, "interface_dipole_eV": 0.22, "alignment": "staggered (type II), with the lower conduction edge in CdS and the higher valence edge in MoSe₂"}, "standard_errors": {}, "definitions": {"valence_offset_eV": "The film's valence edge less the substrate's.", "conduction_offset_eV": "The film's conduction edge less the substrate's.", "work_of_separation_J_per_m2": "The energy to part the interface into two relaxed slabs, with the film still strained.", "shortest_distance_across_A": "The shortest distance between an atom of the substrate and one of the film.", "interface_dipole_eV": "How far joining raises the film's levels against the substrate's, from where a common vacuum level puts them."}, "search": ["the learned potential PET-MAD, with D3's dispersion, relaxed 32 placings, and has a work of separation of 0.30 J/m² for this one", "MoSe₂ ends, before relaxing and in one cell of its face, in Se, Mo at 1.7 Å", "CdS ends, before relaxing and in one cell of its face, in CdS, CdS at 2.1 Å"], "other_endings": [], "bonding": "shortest distance across 3.37 Å (S–Se, the film's atom first); contacts within 1.17 times their covalent radii and 0.7 Å of both atoms' shortest: none", "structure": {"cell_A": [[0.0, 5.733, 0.0], [-16.55, 0.0, 0.0], [0.0, 0.0, 60.48]], "symbols": "Se Mo Se Se Mo Se Se Mo Se Se Mo Se Se Mo Se Se Mo Se Se Mo Se Se Mo Se Se Mo Se Se Mo Se Se Mo Se Se Mo Se Se Mo Se Se Mo Se Se Mo Se Se Mo Se Se Mo Se Se Mo Se Se Mo Se Se Mo Se Se Mo Se Se Mo Se Se Mo Se Se Mo Se Se Mo Se Se Mo Se Se Mo Se Se Mo Se Se Mo Se Se Mo Se Se Mo Se Se Mo Se Se Mo Se Se Mo Se Se Mo Se Se Mo Se Se Mo Se Se Mo Se Se Mo Se Se Mo Se Cd S Cd S Cd S Cd S Cd S Cd S Cd S Cd S Cd S Cd S Cd S Cd S Cd S Cd S Cd S Cd S Cd S Cd S Cd S Cd S Cd S Cd S Cd S Cd S Cd S Cd S Cd S Cd S Cd S Cd S Cd S Cd S Cd S Cd S Cd S Cd S Cd S Cd S Cd S Cd S Cd S Cd S Cd S Cd S", "substrate_atoms": 120, "positions_from_the_learned_potential_A": [[-11.58, 0.96, 6.55], [-13.24, 1.91, 8.2], [-11.58, 0.95, 9.85], [-13.24, 1.91, 13.14], [-11.58, 0.96, 14.8], [-13.24, 1.91, 16.46], [-11.58, 0.96, 19.7], [-13.24, 1.91, 21.36], [-11.58, 0.96, 23.02], [-13.24, 1.9, 26.32], [-11.58, 0.95, 27.98], [-13.24, 1.91, 29.62], [-13.24, 3.82, 6.55], [-14.89, 4.78, 8.2], [-13.24, 3.82, 9.85], [-14.89, 4.78, 13.14], [-13.24, 3.82, 14.8], [-14.89, 4.78, 16.46], [-13.24, 3.82, 19.7], [-14.89, 4.78, 21.36], [-13.24, 3.82, 23.02], [-14.89, 4.77, 26.31], [-13.24, 3.82, 27.97], [-14.91, 4.75, 29.61], [-8.27, 0.96, 6.55], [-9.93, 1.91, 8.2], [-8.27, 0.95, 9.85], [-9.93, 1.91, 13.14], [-8.27, 0.96, 14.8], [-9.93, 1.91, 16.46], [-8.27, 0.96, 19.7], [-9.93, 1.91, 21.36], [-8.27, 0.96, 23.02], [-9.93, 1.9, 26.32], [-8.28, 0.94, 27.97], [-9.93, 1.92, 29.62], [-9.93, 3.82, 6.55], [-11.58, 4.78, 8.2], [-9.93, 3.82, 9.85], [-11.58, 4.78, 13.14], [-9.93, 3.82, 14.8], [-11.58, 4.78, 16.46], [-9.93, 3.82, 19.7], [-11.58, 4.78, 21.36], [-9.93, 3.82, 23.02], [-11.58, 4.78, 26.32], [-9.93, 3.82, 27.97], [-11.59, 4.77, 29.63], [-4.96, 0.96, 6.55], [-6.62, 1.91, 8.2], [-4.96, 0.95, 9.85], [-6.62, 1.91, 13.14], [-4.96, 0.96, 14.8], [-6.62, 1.91, 16.46], [-4.96, 0.96, 19.7], [-6.62, 1.91, 21.36], [-4.96, 0.96, 23.02], [-6.62, 1.89, 26.31], [-4.97, 0.93, 27.97], [-6.62, 1.9, 29.62], [-6.62, 3.82, 6.55], [-8.27, 4.78, 8.2], [-6.62, 3.82, 9.85], [-8.27, 4.78, 13.14], [-6.62, 3.82, 14.8], [-8.27, 4.78, 16.46], [-6.62, 3.82, 19.7], [-8.27, 4.78, 21.36], [-6.62, 3.82, 23.02], [-8.28, 4.77, 26.31], [-6.62, 3.8, 27.95], [-8.26, 4.76, 29.62], [-1.65, 0.96, 6.55], [-3.31, 1.91, 8.2], [-1.65, 0.95, 9.85], [-3.31, 1.91, 13.14], [-1.66, 0.96, 14.8], [-3.31, 1.91, 16.46], [-1.66, 0.96, 19.7], [-3.31, 1.91, 21.36], [-1.66, 0.96, 23.02], [-3.31, 1.87, 26.3], [-1.65, 0.93, 27.97], [-3.31, 1.89, 29.62], [-3.31, 3.82, 6.55], [-4.96, 4.78, 8.2], [-3.31, 3.82, 9.85], [-4.96, 4.78, 13.14], [-3.31, 3.82, 14.8], [-4.96, 4.78, 16.46], [-3.31, 3.82, 19.7], [-4.96, 4.78, 21.36], [-3.31, 3.82, 23.02], [-4.97, 4.76, 26.31], [-3.31, 3.79, 27.94], [-4.95, 4.74, 29.6], [-14.89, 0.96, 6.55], [-16.55, 1.91, 8.2], [-14.89, 0.95, 9.85], [0.0, 1.91, 13.14], [-14.89, 0.96, 14.8], [0.0, 1.91, 16.46], [-14.89, 0.96, 19.7], [0.0, 1.91, 21.36], [-14.89, 0.96, 23.02], [-16.55, 1.88, 26.31], [-14.89, 0.94, 27.97], [-16.55, 1.89, 29.62], [-16.55, 3.82, 6.55], [-1.65, 4.78, 8.2], [-16.55, 3.82, 9.85], [-1.66, 4.78, 13.14], [0.0, 3.82, 14.8], [-1.66, 4.78, 16.46], [0.0, 3.82, 19.7], [-1.66, 4.78, 21.36], [0.0, 3.82, 23.02], [-1.65, 4.76, 26.3], [-16.55, 3.79, 27.95], [-1.66, 4.73, 29.59], [-7.59, 1.44, 53.28], [-9.65, 0.29, 53.93], [-9.66, 4.72, 51.79], [-7.59, 3.28, 51.61], [-7.59, 1.83, 49.53], [-9.66, 0.38, 49.62], [-9.66, 4.75, 47.48], [-7.59, 3.29, 47.48], [-7.59, 1.88, 45.38], [-9.66, 0.43, 45.38], [-9.66, 4.75, 43.27], [-7.59, 3.29, 43.27], [-7.59, 1.88, 41.17], [-9.66, 0.43, 41.17], [-9.66, 4.75, 39.07], [-7.59, 3.29, 39.07], [-7.59, 1.85, 37.01], [-9.66, 0.39, 36.94], [-9.66, 4.73, 34.8], [-7.59, 3.29, 34.91], [-7.61, 1.51, 33.18], [-9.67, 0.28, 32.65], [-11.72, 1.44, 53.28], [-13.79, 0.29, 53.93], [-13.79, 4.72, 51.79], [-11.72, 3.28, 51.61], [-11.73, 1.83, 49.53], [-13.79, 0.38, 49.62], [-13.8, 4.75, 47.48], [-11.73, 3.29, 47.48], [-11.73, 1.88, 45.38], [-13.8, 0.43, 45.38], [-13.8, 4.75, 43.27], [-11.73, 3.29, 43.27], [-11.73, 1.88, 41.17], [-13.8, 0.43, 41.17], [-13.8, 4.75, 39.07], [-11.73, 3.29, 39.07], [-11.73, 1.85, 37.01], [-13.8, 0.4, 36.94], [-13.8, 4.74, 34.8], [-11.73, 3.28, 34.91], [-11.72, 1.5, 33.2], [-13.78, 0.29, 32.66], [-15.86, 1.44, 53.28], [-1.38, 0.29, 53.93], [-1.38, 4.72, 51.79], [-15.86, 3.28, 51.61], [-15.86, 1.83, 49.53], [-1.38, 0.38, 49.62], [-1.39, 4.75, 47.48], [-15.87, 3.29, 47.48], [-15.87, 1.88, 45.38], [-1.39, 0.43, 45.38], [-1.39, 4.75, 43.27], [-15.87, 3.29, 43.27], [-15.87, 1.88, 41.17], [-1.39, 0.43, 41.17], [-1.39, 4.75, 39.07], [-15.87, 3.29, 39.07], [-15.87, 1.85, 37.0], [-1.39, 0.4, 36.95], [-1.39, 4.75, 34.8], [-15.87, 3.29, 34.9], [-15.85, 1.52, 33.17], [-1.37, 0.32, 32.68], [-3.45, 1.44, 53.28], [-5.52, 0.29, 53.93], [-5.52, 4.72, 51.79], [-3.45, 3.28, 51.61], [-3.45, 1.83, 49.53], [-5.52, 0.38, 49.62], [-5.52, 4.75, 47.48], [-3.45, 3.29, 47.48], [-3.45, 1.88, 45.38], [-5.52, 0.43, 45.38], [-5.52, 4.75, 43.27], [-3.45, 3.29, 43.27], [-3.45, 1.88, 41.17], [-5.52, 0.43, 41.17], [-5.52, 4.75, 39.07], [-3.45, 3.29, 39.07], [-3.45, 1.86, 37.0], [-5.52, 0.4, 36.95], [-5.52, 4.75, 34.8], [-3.45, 3.29, 34.9], [-3.46, 1.53, 33.15], [-5.53, 0.32, 32.67]], "relaxed_positions_A": [[-11.58, 0.96, 6.55], [-13.24, 1.91, 8.2], [-11.58, 0.95, 9.85], [-13.24, 1.91, 13.14], [-11.58, 0.96, 14.8], [-13.24, 1.91, 16.46], [-11.58, 0.96, 19.7], [-13.24, 1.91, 21.36], [-11.58, 0.96, 23.02], [-13.24, 1.9, 26.29], [-11.59, 0.95, 27.95], [-13.24, 1.92, 29.6], [-13.24, 3.82, 6.55], [-14.89, 4.78, 8.2], [-13.24, 3.82, 9.85], [-14.89, 4.78, 13.14], [-13.24, 3.82, 14.8], [-14.89, 4.78, 16.46], [-13.24, 3.82, 19.7], [-14.89, 4.78, 21.36], [-13.24, 3.82, 23.02], [-14.89, 4.77, 26.28], [-13.24, 3.82, 27.94], [-14.91, 4.75, 29.6], [-8.27, 0.96, 6.55], [-9.93, 1.91, 8.2], [-8.27, 0.95, 9.85], [-9.93, 1.91, 13.14], [-8.27, 0.96, 14.8], [-9.93, 1.91, 16.46], [-8.27, 0.96, 19.7], [-9.93, 1.91, 21.36], [-8.27, 0.96, 23.02], [-9.93, 1.9, 26.29], [-8.28, 0.94, 27.95], [-9.93, 1.92, 29.6], [-9.93, 3.82, 6.55], [-11.58, 4.78, 8.2], [-9.93, 3.82, 9.85], [-11.58, 4.78, 13.14], [-9.93, 3.82, 14.8], [-11.58, 4.78, 16.46], [-9.93, 3.82, 19.7], [-11.58, 4.78, 21.36], [-9.93, 3.82, 23.02], [-11.59, 4.78, 26.28], [-9.93, 3.82, 27.94], [-11.59, 4.77, 29.61], [-4.96, 0.96, 6.55], [-6.62, 1.91, 8.2], [-4.96, 0.95, 9.85], [-6.62, 1.91, 13.14], [-4.96, 0.96, 14.8], [-6.62, 1.91, 16.46], [-4.96, 0.96, 19.7], [-6.62, 1.91, 21.36], [-4.96, 0.96, 23.02], [-6.62, 1.89, 26.29], [-4.97, 0.93, 27.95], [-6.63, 1.91, 29.6], [-6.62, 3.82, 6.55], [-8.27, 4.78, 8.2], [-6.62, 3.82, 9.85], [-8.27, 4.78, 13.14], [-6.62, 3.82, 14.8], [-8.27, 4.78, 16.46], [-6.62, 3.82, 19.7], [-8.27, 4.78, 21.36], [-6.62, 3.82, 23.02], [-8.28, 4.77, 26.28], [-6.62, 3.81, 27.93], [-8.27, 4.76, 29.6], [-1.65, 0.96, 6.55], [-3.31, 1.91, 8.2], [-1.65, 0.95, 9.85], [-3.31, 1.91, 13.14], [-1.66, 0.96, 14.8], [-3.31, 1.91, 16.46], [-1.66, 0.96, 19.7], [-3.31, 1.91, 21.36], [-1.66, 0.96, 23.02], [-3.31, 1.87, 26.29], [-1.65, 0.92, 27.95], [-3.31, 1.89, 29.6], [-3.31, 3.82, 6.55], [-4.96, 4.78, 8.2], [-3.31, 3.82, 9.85], [-4.96, 4.78, 13.14], [-3.31, 3.82, 14.8], [-4.96, 4.78, 16.46], [-3.31, 3.82, 19.7], [-4.96, 4.78, 21.36], [-3.31, 3.82, 23.02], [-4.97, 4.76, 26.27], [-3.31, 3.8, 27.92], [-4.96, 4.74, 29.59], [-14.89, 0.96, 6.55], [-16.55, 1.91, 8.2], [-14.89, 0.95, 9.85], [0.0, 1.91, 13.14], [-14.89, 0.96, 14.8], [0.0, 1.91, 16.46], [-14.89, 0.96, 19.7], [0.0, 1.91, 21.36], [-14.89, 0.96, 23.02], [-16.55, 1.88, 26.29], [-14.89, 0.94, 27.95], [-16.54, 1.9, 29.6], [-16.55, 3.82, 6.55], [-1.65, 4.78, 8.2], [-16.55, 3.82, 9.85], [-1.66, 4.78, 13.14], [0.0, 3.82, 14.8], [-1.66, 4.78, 16.46], [0.0, 3.82, 19.7], [-1.66, 4.78, 21.36], [0.0, 3.82, 23.02], [-1.65, 4.76, 26.27], [-16.55, 3.8, 27.93], [-1.66, 4.73, 29.58], [-7.58, 1.44, 53.29], [-9.65, 0.29, 53.94], [-9.65, 4.72, 51.8], [-7.59, 3.27, 51.62], [-7.59, 1.83, 49.53], [-9.65, 0.38, 49.62], [-9.66, 4.74, 47.49], [-7.59, 3.29, 47.49], [-7.59, 1.88, 45.38], [-9.66, 0.42, 45.38], [-9.66, 4.74, 43.28], [-7.59, 3.29, 43.28], [-7.59, 1.88, 41.18], [-9.66, 0.42, 41.18], [-9.66, 4.74, 39.07], [-7.59, 3.29, 39.07], [-7.59, 1.85, 37.0], [-9.66, 0.4, 36.96], [-9.66, 4.74, 34.81], [-7.59, 3.29, 34.91], [-7.61, 1.52, 33.16], [-9.67, 0.28, 32.65], [-11.72, 1.44, 53.29], [-13.79, 0.29, 53.94], [-13.79, 4.72, 51.8], [-11.72, 3.27, 51.62], [-11.72, 1.83, 49.53], [-13.79, 0.38, 49.62], [-13.8, 4.74, 47.49], [-11.73, 3.29, 47.49], [-11.73, 1.88, 45.38], [-13.8, 0.42, 45.38], [-13.8, 4.74, 43.28], [-11.73, 3.29, 43.28], [-11.73, 1.88, 41.18], [-13.8, 0.42, 41.18], [-13.8, 4.74, 39.07], [-11.73, 3.29, 39.07], [-11.73, 1.85, 37.01], [-13.8, 0.4, 36.96], [-13.8, 4.74, 34.81], [-11.73, 3.29, 34.91], [-11.72, 1.51, 33.18], [-13.78, 0.28, 32.65], [-15.86, 1.44, 53.29], [-1.38, 0.29, 53.94], [-1.38, 4.72, 51.8], [-15.86, 3.27, 51.62], [-15.86, 1.83, 49.53], [-1.38, 0.38, 49.62], [-1.38, 4.74, 47.49], [-15.86, 3.29, 47.49], [-15.86, 1.88, 45.38], [-1.38, 0.42, 45.38], [-1.38, 4.74, 43.28], [-15.86, 3.29, 43.28], [-15.86, 1.88, 41.18], [-1.38, 0.42, 41.18], [-1.38, 4.74, 39.07], [-15.86, 3.29, 39.07], [-15.87, 1.86, 37.0], [-1.38, 0.4, 36.96], [-1.39, 4.75, 34.82], [-15.87, 3.29, 34.9], [-15.84, 1.53, 33.14], [-1.37, 0.31, 32.68], [-3.45, 1.44, 53.29], [-5.51, 0.29, 53.94], [-5.52, 4.72, 51.8], [-3.45, 3.27, 51.62], [-3.45, 1.83, 49.53], [-5.52, 0.38, 49.62], [-5.52, 4.74, 47.49], [-3.45, 3.29, 47.49], [-3.45, 1.88, 45.38], [-5.52, 0.42, 45.38], [-5.52, 4.74, 43.28], [-3.45, 3.29, 43.28], [-3.45, 1.88, 41.18], [-5.52, 0.42, 41.18], [-5.52, 4.74, 39.07], [-3.45, 3.29, 39.07], [-3.45, 1.86, 36.99], [-5.52, 0.4, 36.96], [-5.51, 4.75, 34.81], [-3.45, 3.29, 34.89], [-3.46, 1.54, 33.11], [-5.54, 0.31, 32.67]], "largest_force_eV_per_A": 0.041}, "run_times": ["structure search with the learned potential PET-MAD and D3 (208 atoms): 254 s on 16 vCPUs (AMD EPYC).", "r²SCAN+rVV10 potentials and edges of a bulk crystal in our DFT code, 2 runs (2 to 6 atoms): 5 to 13 s each on 16 vCPUs (AMD EPYC, Intel Xeon).", "HSE06 band edges of a bulk crystal in our DFT code, 2 runs (2 to 6 atoms): 7 to 9 s each on 16 vCPUs (AMD EPYC, Intel Xeon).", "r²SCAN+rVV10 relaxation of a slab in our DFT code, 3 runs (88 to 208 atoms): 110 to 1,137 s each on 16 vCPUs (AMD EPYC).", "r²SCAN+rVV10 single point of a slab in our DFT code, 3 runs (88 to 208 atoms): 102 to 456 s each on 16 vCPUs (AMD EPYC)."]}